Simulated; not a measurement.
{"formula": "Sr2TcO3N", "space_group": "Cmcm", "property": "effective masses", "method": {"name": "r²SCAN without spin–orbit coupling or phonons, as the bare bands' conductivity masses, averaged over each edge's carriers at 300 K", "program": "The DFT code and BoltzTraP2 26.3.1", "known_error": "We have no test on magnets, whose masses depend strongly on the functional."}, "notes": ["A carrier's mass is the harmonic mean over directions.", "The distance to the next band is the least at one k-point, among the states within 0.1 eV of the edge.", "The masses are averaged over magnetic domains.", "The moments are held in their order, which a real crystal may have lost at 300 K. Another order, even of nearly the same energy, can halve or double a heavy mass.", "The remaining notes are on the crystal's structure and ground state.", "r²SCAN can choose the wrong magnetic order, or give one to a crystal that really has none."], "caution": "Some of these results are doubtful; see the notes after them.", "structure": {"cell": {"a": 12.795, "b": 5.509, "c": 5.484}, "sites": [["Sr", "8g", 0.1468, 0.2286, 0.25], ["Tc", "4c", 0, 0.7209, 0.25], ["O", "4a", 0, 0, 0], ["O", "8g", 0.1615, 0.7524, 0.25], ["N", "4b", 0, 0.5, 0]], "relaxed_in": "r²SCAN", "starting_structure": "a guess, made by putting other elements into another crystal's structure, and relaxing or resizing it with learned potentials"}, "values": {"electron_mass_mₑ": 2.4, "electron_masses_by_direction_mₑ": {"along b": 2.2, "along c": 2.2, "along a": 2.9}, "electron_density_of_states_mass_mₑ": 4.2, "effective_density_of_conduction_states_at_300_K_per_cm3": 2.1e+20, "distance_to_the_next_conduction_band_of_its_spin_eV": 0.19, "hole_mass_mₑ": 0.6, "hole_masses_by_direction_mₑ": {"along c": 0.24, "along b": 1.2, "along a": 11}, "hole_density_of_states_mass_mₑ": 6.2, "effective_density_of_valence_states_at_300_K_per_cm3": 3.8e+20, "distance_to_the_next_valence_band_of_its_spin_eV": 0.0}, "ground_state": {"method": "r²SCAN", "program": "dft", "energy_above_hull_meV_per_atom": 0, "magnetic_order": "antiferromagnetic"}, "notes_on_the_results": {"notes": ["The gap of these bands, 0.17 eV, is well under HSE06's, 1.02, but HSE06 can overstate the gaps of such compounds, so either may be the nearer.", "The real crystal may be a metal, without these band edges.", "The magnetic cell is twice as large as the crystal's primitive cell. That folds the bands, so the next band can be the same one, brought from another wavevector.", "The interpolation failed our checks on a uniform k-mesh of 150 points, so these masses are from one of 432, with any finer points near the band edges.", "The remaining notes are on the crystal's structure and ground state.", "In its magnetic order, a distortion strains the crystal by up to 0.6%, which is averaged out in the structure that is given.", "Without a U, the gap in r²SCAN of a compound with moments on an open d shell can be several times too narrow."]}, "run_times": {"this_property": ["r²SCAN single point with band energies, 12 runs (28 atoms, 288 k-points, spin-polarised): from 43 s (bands at 76 k-points) to 8.4 min (bands at 320 k-points) on 16 vCPUs, summing to 49 min.", "BoltzTraP2, band interpolation and Boltzmann transport (28 atoms, 10 bands, 609 irreducible k-points): 10 s on 4 vCPUs (AMD EPYC).", "BoltzTraP2, band interpolation and Boltzmann transport (28 atoms, 10 bands, 1,743 irreducible k-points): 39 s on 32 vCPUs (AMD EPYC).", "Together these used 14 vCPU-hours."]}}